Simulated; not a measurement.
{"material": "amorphous As₁₈Si₅Se₆₃.₉Te₁₃.₁", "family": "chalcogenide glasses", "design": {"Ge": 0, "As": 18, "Sb": 0, "Si": 5, "Ga": 0, "chalcogens": {"Se": 83, "Te": 17}}, "nominal_atomic_percent": {"As": 18, "Si": 5, "Se": 63.91, "Te": 13.09}, "method": "One small cell of this glass, which a learned potential quenched from the melt. r²SCAN-D3 in the DFT code relaxed the atoms without spin, in a cell whose volume the potential had set, and HSE06 was run on the result. A gap lies between a cell's highest filled and lowest empty levels at Γ. The gap without tail states leaves about four orbitals per hundred atoms out of each band. The formation energy is from the elements' crystals, with no correction. The quench is many orders of magnitude faster than any real melt's, and the glass has no hydrogen or pores, so a deposited film may be denser or lighter. This composition may crystallise or unmix when it is really melted. In tests r²SCAN-D3 lowered the potential's resting cells by 20 to 75 meV/atom, so the potential's structures are approximate.", "check_against_measurements": "None of these values has been checked against measurements.", "atoms_in_the_cell": {"As": 14, "Se": 50, "Si": 4, "Te": 10}, "shows_crystalline_order": false, "formation_energy_ev_per_atom": -0.039, "r2scan_gap_ev": 0.227, "r2scan_gap_without_tail_states_ev": 1.426, "hse06_gap_ev": 0.35, "hse06_gap_without_tail_states_ev": 1.894, "relaxation": {"converged": true, "steps": 16, "energy_change_ev": -3.262, "largest_force_left_ev_per_angstrom": 0.05}, "structure_from_the_learned_potential": {"cubic_cell_side_angstrom": 13.515, "positions_angstrom": {"As": [[12.38, 11.201, 12.163], [1.887, 2.104, 4.852], [3.104, 4.808, 0.065], [7.882, 12.023, 10.569], [7.944, 12.757, 3.417], [10.347, 6.553, 11.481], [5.172, 5.598, 9.675], [0.209, 4.56, 2.292], [8.6, 9.891, 5.46], [0.424, 9.191, 2.95], [1.813, 6.845, 11.036], [3.639, 10.456, 1.753], [5.203, 1.0, 4.505], [12.28, 1.196, 10.936]], "Se": [[7.034, 11.327, 8.393], [12.732, 11.073, 3.933], [0.366, 1.598, 9.163], [6.086, 12.294, 4.903], [0.095, 7.352, 4.497], [7.216, 8.431, 11.108], [11.768, 5.505, 9.901], [1.096, 3.96, 6.2], [3.522, 5.442, 7.898], [6.683, 10.503, 12.068], [2.087, 0.275, 10.047], [6.354, 1.692, 1.349], [9.977, 0.923, 0.311], [10.438, 8.292, 5.379], [3.649, 1.335, 6.34], [6.727, 7.713, 7.435], [11.566, 12.505, 10.286], [7.188, 2.173, 5.265], [6.775, 12.859, 1.289], [7.695, 5.948, 6.206], [8.133, 3.88, 12.561], [10.045, 11.623, 6.377], [12.509, 1.097, 3.045], [1.572, 6.703, 8.602], [1.731, 4.503, 11.593], [13.322, 10.061, 7.348], [5.285, 6.773, 3.066], [3.357, 3.479, 3.463], [2.659, 9.577, 3.777], [4.191, 7.237, 11.178], [12.098, 6.181, 3.122], [5.953, 4.743, 1.979], [9.499, 3.557, 2.572], [5.183, 8.732, 5.944], [10.239, 10.923, 13.266], [2.499, 11.151, 11.985], [2.792, 12.866, 1.883], [7.114, 5.73, 0.144], [6.332, 0.233, 11.256], [3.599, 9.582, 7.47], [12.518, 3.687, 0.372], [10.564, 2.59, 9.86], [13.087, 12.878, 0.256], [2.687, 2.687, 1.282], [4.666, 3.444, 10.639], [2.161, 9.463, 0.105], [2.382, 1.25, 12.231], [1.551, 6.267, 1.208], [8.626, 10.47, 3.112], [12.121, 7.565, 12.784]], "Si": [[1.818, 12.85, 13.353], [8.445, 2.505, 0.845], [11.19, 2.34, 1.644], [11.7, 10.161, 5.761]], "Te": [[4.534, 11.617, 8.673], [12.437, 7.944, 8.772], [12.068, 3.87, 6.046], [11.441, 1.287, 5.419], [6.611, 1.992, 9.44], [5.918, 4.11, 6.383], [9.284, 1.027, 8.365], [10.602, 8.721, 0.962], [5.724, 8.463, 1.231], [9.617, 8.639, 9.989]]}}, "structure_relaxed_by_dft": {"cubic_cell_side_angstrom": 13.515, "positions_angstrom": {"As": [[12.342, 11.375, 11.808], [1.959, 2.224, 4.732], [3.137, 5.147, 0.313], [7.556, 11.971, 10.699], [7.833, 12.632, 3.106], [10.536, 6.567, 11.644], [5.253, 5.652, 10.012], [0.063, 4.756, 2.391], [8.72, 10.246, 5.601], [0.563, 9.313, 3.162], [1.738, 6.835, 10.929], [3.751, 10.788, 2.131], [5.099, 0.847, 4.161], [11.785, 1.467, 10.99]], "Se": [[7.11, 11.154, 8.457], [12.831, 11.178, 4.039], [0.143, 2.07, 9.514], [5.872, 12.061, 4.406], [13.488, 7.475, 4.656], [7.355, 8.21, 10.823], [12.046, 5.333, 10.296], [1.521, 3.442, 6.717], [4.183, 5.657, 7.937], [6.827, 10.069, 12.179], [1.68, 0.46, 10.126], [6.285, 1.43, 1.087], [9.937, 1.087, 0.218], [10.435, 8.549, 5.564], [3.417, 0.744, 5.94], [7.271, 7.16, 6.765], [11.338, 12.808, 10.123], [6.984, 1.824, 5.26], [6.944, 12.69, 0.847], [7.338, 5.111, 5.721], [7.97, 3.995, 12.529], [10.295, 11.905, 6.394], [12.31, 1.358, 3.161], [1.444, 6.681, 8.577], [1.981, 4.454, 11.687], [13.419, 9.856, 7.473], [5.339, 6.803, 2.968], [3.594, 3.673, 3.572], [2.797, 9.731, 4.056], [4.051, 7.363, 11.191], [12.008, 6.477, 3.11], [6.128, 4.904, 1.735], [9.205, 3.505, 2.632], [5.512, 8.426, 5.747], [10.23, 10.929, 12.871], [2.842, 11.089, 12.283], [2.5, 12.944, 2.058], [7.131, 6.16, 0.01], [5.65, 13.229, 11.22], [4.213, 8.869, 7.671], [12.324, 3.958, 0.468], [10.195, 2.75, 9.626], [13.077, 12.759, 0.12], [2.781, 3.008, 1.415], [4.186, 3.668, 10.975], [2.456, 9.516, 0.471], [2.605, 1.103, 12.25], [1.438, 6.439, 1.335], [8.728, 10.412, 3.137], [12.33, 7.72, 12.733]], "Si": [[1.821, 12.806, 13.41], [8.282, 2.558, 0.748], [11.012, 2.513, 1.674], [11.884, 10.297, 5.914]], "Te": [[4.624, 11.335, 8.026], [12.455, 7.462, 8.498], [12.679, 4.214, 6.098], [11.398, 1.902, 5.495], [6.039, 1.662, 9.388], [5.476, 3.532, 6.711], [8.576, 1.082, 8.54], [11.051, 9.072, 0.916], [6.177, 8.516, 1.368], [9.764, 8.392, 9.873]]}}, "run_times": ["a learned potential's quench at 0.5 K/ps in LAMMPS, 4 melts to a run, 4 runs (399 to 401 atoms): 4,193 to 4,306 s each on 4 vCPUs (Intel Xeon).", "a learned potential's quench of 6 small cells in LAMMPS (78 atoms): 222 s on 4 vCPUs (AMD EPYC).", "r²SCAN-D3 relaxation, 6 runs (77 to 80 atoms): 267 to 848 s each on 16 vCPUs (AMD EPYC, Intel Xeon).", "r²SCAN-D3 single point, 6 runs (77 to 80 atoms): 11 to 21 s each on 16 vCPUs (AMD EPYC, Intel Xeon).", "HSE06 single point, 6 runs (77 to 80 atoms): 30 to 79 s each on 16 vCPUs (AMD EPYC, Intel Xeon)."]}